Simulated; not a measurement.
{"film": "amorphous Ga–Zn oxide (Ga:Zn = 1:2)", "defect": "one added F", "series": "Added F atoms in amorphous Ga–Zn oxide (Ga:Zn = 1:2), from site to site", "method": "Plane-wave PAW DFT in our DFT code, at the one k-point (¼, ¼, ¼) and at the film's own fixed lattice. r²SCAN found the structures, with the middle of a smooth cutoff at 330 eV in the searches and then at 540 eV. HSE06, DD-PBE0 and HISS are single points at those structures, at 510 eV. DD-PBE0 has 1/ε∞ = 0.302 of exact exchange, by the film's calculated ε∞, and HISS is a double range-separated hybrid. An even number of electrons was relaxed without spin, and then tested for a lower magnetic state in r²SCAN, but not in the hybrids. \"HSE06, relaxed\" is no single point, but has each structure converged again in HSE06. At each charge DFT relaxed starting structures about the site. Where a first round of those gave a form of the wanted sort, with an even number of electrons, a learned potential proposed more. The lowest form of that sort was taken, which needn't be the lowest in the cell. Where hops were searched, it then settled, step by step, into any lower minimum that it reaches with its charge kept, either over less than 0.2 eV or, if that minimum is no hop away, by a way no higher than its lowest hop. The film wasn't annealed about it. Only the ion F⁻ was searched, between the film's atoms or in the place of an O that it pushes out. The first starts lay within about 3.5 Å of the chosen O, and were followed wherever they relaxed to. A hop moves the defect by over 1.5 Å, or changes which anions are bonded to each other. It keeps its charge all the way, and in r²SCAN has a barrier back of at least 0.15 eV. Ways on which the charge leaves for a band weren't aimed at, and don't count. A move of under 2.5 Å counts only if the ion both loses a metal and gains one. Changing places with an O was hardly searched. A hop may only cross the void that it's in, and leaving that can take several times as much, so the lowest doesn't show how mobile it is. A hop's barrier is r²SCAN's highest saddle over the start, with no zero-point energy or correction for images. Where it has several, those within 0.1 eV of that one were tested too, and some lower ones, as where its prefactor is large. Its rate adds the waiting time over any of them that lengthens the wait by a quarter or more in some method. An untested one may still be the slowest. A rate is along that one way, and counts no time in any minimum but the start. A hop's end may fall further. A single hop may be undone, so these aren't the activation energies of diffusion. Climbing-image nudged elastic bands (NEBs) ran towards the likeliest neighbouring minima. A saddle was sought at each hump, and any that converged was relaxed down both sides, until saddles, or NEBs with no hump, joined the two ends, or a few rounds had run. The lowest hops found are given, with each sort of end in turn. Rates are from harmonic transition-state theory with quantum modes and no thermal expansion, times Skodje and Truhlar's tunnelling factor for a parabolic barrier. A prefactor is one saddle's rate divided by exp(−barrier/kT), so it includes the zero-point energy, which the barrier leaves out. Every method's rate has r²SCAN's prefactor, in which any other mode within 15 cm⁻¹ of zero counts as 15. The modes are the whole cell's, at the lower cutoff. Structures and charges are r²SCAN's. A way that was still unjoined after a few rounds of NEBs was dropped, unless those put it under every joined hop, in which case more were run. In, Ga and Zn count as bonded to O, F or N within 2.65, 2.35 and 2.5 Å, and to Cl within 0.35 more. Two anions are bonded within 2.1 Å, or 2.3 with Cl. A metal's count of O leaves out an added O₂. Its bond to O is broken or made if it passes that length by 0.15 Å on both sides.", "film's_making": "The film is modelled by 7 cubic, periodic and stoichiometric cells of 156 atoms, with no surface and no hydrogen of their own. A learned potential cooled each from a melt, at 30 K/ps from 1,900 to 700 K, at no pressure. Most compositions were cooled more slowly, but those like this one then tend to crystallise. 1 more of this film's cells was dropped for beginning to crystallise. r²SCAN relaxed the cells to zero pressure, though a cube keeps a shear stress of about 1 GPa, and aged them: it put a vacancy (neutral, and +2) or a proton at each O, or a hydride beside each metal atom, relaxed, undid that and relaxed again, and kept any form that was over 0.04 eV lower with no O–O or metal–metal bond. A wider search can still find lower ones. A sputtered or ALD film isn't made so, and its structure may differ.", "known_errors": "At 14 sites of seven such defects in two compositions, r²SCAN's search was repeated with about twice the starts and paths. Two, of F and Cl in an O's place, found lower starts and hadn't ended. Of the others' 14 lowest barriers, eight stayed within 0.05 eV, and six fell, by 3 to 23%, so a lower hop is often missed. Converged again in cells four times as large, in r²SCAN at the lower cutoff, 13 barriers moved by 0.06 eV (root mean square; 4% of their mean), and one of them by about 20%. Another, which moves 26 atoms, didn't converge there. At the same structures, 94 r²SCAN barriers, none of them O₂'s, differed in VASP by 0.05 eV (root mean square; 4% of their mean), and the oxide ion's by 9%. Against the RPA at the same structures, 131 barriers of F, Cl, N₂ and the oxide ion differed by 8% in r²SCAN, 4% in HSE06, 5% in DD-PBE0 and 14% in HISS (root mean squares, over their mean of 1.3 eV). These defects' prefactors weren't tested, and nor was the harmonic approximation.", "lab_check": "We know of no measured barrier or rate that is surely this defect's, so these values are unchecked.", "cell": {"atoms": "Ga24 Zn48 O84", "side_Å": 12.56, "film's_density_g/cm³": 5.14}, "site": "cell 4, site 120, an O that was chosen at random, apart from its cell's others", "charges": [{"charge": "−1", "start": {"it_is": "a fluoride ion", "its_anions": [{"atom": "F", "its_metals_(and_how_many_O_each_has)": "Zn at 2.04 Å (4 O), Zn at 2.11 Å (3 O), Zn at 2.14 Å (3 O)", "Bader_charge_e": -0.8}]}, "search": "42 relaxations at neighbouring places, 29 NEBs and 31 saddles, some of which may be the same", "hops": [{"hop": "F moves to another place", "its_move_Å": 1.96, "its_metals": {"kept": "Zn", "lost": "Zn2", "gained": "Zn"}, "saddles_on_the_way": 4, "at_the_highest": "a rearrangement on the way", "film's_change": {"furthest_move": "F by 1.96 Å", "move_over_0.5_Å": "1 F, 7 O, 8 Zn and 1 Ga", "bonds_broken": "1 Ga–O and 6 Zn–O", "bonds_made": "9 Zn–O"}, "saddle": {"its_unstable_mode_moves_most": "O", "its_anions": [{"atom": "F", "its_metals_(and_how_many_O_each_has)": "Zn at 2.04 Å (3 O), Zn at 2.23 Å (4 O), Zn at 2.48 Å (4 O)", "Bader_charge_e": -0.81}], "moving_O's_metals": "Ga at 1.78 Å (4 O), Ga at 1.79 Å (4 O)", "atoms_within_3.5_Å_of_the_moving_O_xyz": "O 0.00 0.00 0.00; Ga 1.73 0.20 -0.36; Ga -1.52 0.77 -0.54; O 1.48 0.11 -2.27; Ga -0.16 -0.77 -2.62; O 2.35 -1.40 0.28; O -1.89 -0.40 -2.01; Zn 1.26 -1.73 1.92; O -2.72 0.61 0.78; O -0.25 -1.00 2.85; O -1.60 2.42 -1.33; O 2.75 1.58 0.30", "imaginary_wavenumber_cm⁻¹": 96}, "end": {"it_is": "a fluoride ion", "its_anions": [{"atom": "F", "its_metals_(and_how_many_O_each_has)": "Zn at 2.04 Å (3 O), Zn at 2.17 Å (4 O)", "Bader_charge_e": -0.81}]}, "end_over_the_start_eV": {"r²SCAN": 0.26, "HSE06": 0.26, "DD-PBE0": 0.23, "HISS": 0.19, "HSE06, relaxed": 0.25}, "barrier_eV": {"r²SCAN": 0.47, "HSE06": 0.5, "DD-PBE0": 0.49, "HISS": 0.51, "HSE06, relaxed": 0.5}, "barrier's_range_across_methods": {"eV": 0.03, "percent_of_their_mean": 7}, "zero-point_change_eV": -0.01, "other_saddles_that_slow_it": [{"over_r²SCAN's_highest_eV": {"r²SCAN": -0.09, "HSE06": -0.05, "DD-PBE0": -0.02, "HISS": 0.03}, "imaginary_wavenumber_cm⁻¹": 111, "zero-point_change_eV": -0.02, "prefactor_THz": {"100 °C": 5.0, "250 °C": 4.7, "400 °C": 4.6}}], "rates": {"100 °C": {"prefactor_THz": 5.5, "log10_of_the_rate_per_second": {"r²SCAN": 6.3, "HSE06": 5.9, "DD-PBE0": 6.0, "HISS": 5.3, "HSE06, relaxed": 5.9}, "range_in_decades": 1.0}, "250 °C": {"prefactor_THz": 5.7, "log10_of_the_rate_per_second": {"r²SCAN": 8.1, "HSE06": 7.8, "DD-PBE0": 7.8, "HISS": 7.3, "HSE06, relaxed": 7.8}, "range_in_decades": 0.8}, "400 °C": {"prefactor_THz": 5.8, "log10_of_the_rate_per_second": {"r²SCAN": 9.1, "HSE06": 8.9, "DD-PBE0": 8.8, "HISS": 8.5, "HSE06, relaxed": 8.8}, "range_in_decades": 0.7}}, "notes": ["Its rates count the other saddle given too, while the barrier and the prefactor beside them are those of r²SCAN's highest alone. A height over it is from single points at both saddles, as the search left them, with spin tested only at a narrow gap. Relaxed HSE06 takes HSE06's.", "Much of the cell rearranges on the way, so its barrier and prefactor may depend strongly on the cell's size."]}, {"hop": "F moves to another place", "its_move_Å": 3.84, "its_metals": {"kept": "none", "lost": "Zn3", "gained": "Zn2"}, "saddles_on_the_way": 2, "film's_change": {"furthest_move": "F by 3.84 Å", "move_over_0.5_Å": "1 F, 3 Zn and 1 O", "bonds_broken": "3 Zn–O", "bonds_made": "4 Zn–O"}, "saddle": {"its_unstable_mode_moves_most": "F", "its_anions": [{"atom": "F", "its_metals_(and_how_many_O_each_has)": "Zn at 2.17 Å (3 O), Zn at 2.20 Å (4 O), Zn at 2.23 Å (3 O)", "Bader_charge_e": -0.8}], "atoms_within_3.5_Å_of_the_moving_F_xyz": "F 0.00 0.00 0.00; Zn -0.22 -0.79 2.01; Zn 1.55 1.02 1.18; Zn 1.30 0.58 -1.72; O -0.36 1.12 2.36; O 2.60 0.35 -0.39; O 1.75 -0.83 2.01; O 0.07 0.28 -3.12; Zn 3.01 -1.32 0.63", "imaginary_wavenumber_cm⁻¹": 53}, "end": {"it_is": "a fluoride ion", "its_anions": [{"atom": "F", "its_metals_(and_how_many_O_each_has)": "Zn at 1.93 Å (3 O), Zn at 2.06 Å (4 O)", "Bader_charge_e": -0.79}]}, "end_over_the_start_eV": {"r²SCAN": 0.07, "HSE06": 0.06, "DD-PBE0": 0.06, "HISS": 0.08, "HSE06, relaxed": 0.06}, "barrier_eV": {"r²SCAN": 0.52, "HSE06": 0.47, "DD-PBE0": 0.5, "HISS": 0.52, "HSE06, relaxed": 0.47}, "barrier's_range_across_methods": {"eV": 0.05, "percent_of_their_mean": 10}, "zero-point_change_eV": -0.01, "other_saddles_that_slow_it": [{"over_r²SCAN's_highest_eV": {"r²SCAN": -0.05, "HSE06": -0.08, "DD-PBE0": -0.07, "HISS": -0.04}, "imaginary_wavenumber_cm⁻¹": 44, "zero-point_change_eV": -0.01, "prefactor_THz": {"100 °C": 5.2, "250 °C": 5.3, "400 °C": 5.3}}], "rates": {"100 °C": {"prefactor_THz": 9.6, "log10_of_the_rate_per_second": {"r²SCAN": 5.9, "HSE06": 6.6, "DD-PBE0": 6.1, "HISS": 5.8, "HSE06, relaxed": 6.5}, "range_in_decades": 0.8}, "250 °C": {"prefactor_THz": 9.6, "log10_of_the_rate_per_second": {"r²SCAN": 7.8, "HSE06": 8.3, "DD-PBE0": 8.0, "HISS": 7.7, "HSE06, relaxed": 8.3}, "range_in_decades": 0.6}, "400 °C": {"prefactor_THz": 9.6, "log10_of_the_rate_per_second": {"r²SCAN": 8.9, "HSE06": 9.3, "DD-PBE0": 9.0, "HISS": 8.8, "HSE06, relaxed": 9.3}, "range_in_decades": 0.5}}, "notes": ["Its rates count the other saddle given too, while the barrier and the prefactor beside them are those of r²SCAN's highest alone. A height over it is from single points at both saddles, as the search left them, with spin tested only at a narrow gap. Relaxed HSE06 takes HSE06's."]}], "barriers_of_the_other_hops_that_were_found,_in_r²SCAN_at_the_lower_cutoff_eV": [1.38, 1.5, 1.53, 1.73, 2.09, 2.2, 2.29], "notes": ["While its hops were searched, it settled 0.32 eV under the first search's lowest form, in r²SCAN, and they start from there."]}], "note_on_the_runs": "A run of rough relaxations has up to four, with the time of all and the steps of the longest.", "run_times": ["rough r²SCAN relaxations of a search, in our DFT code, 12 runs (157 atoms): 113 to 1,285 s each on 4 vCPUs (AMD EPYC, Intel Xeon).", "rough r²SCAN bands, with their saddles and descents, in our DFT code, 29 runs (157 atoms): 207 to 4,944 s each on 4 vCPUs (AMD EPYC, Intel Xeon).", "r²SCAN saddle search and single point, in our DFT code, 2 runs (157 atoms): 180 to 302 s each on 8 vCPUs (AMD EPYC).", "single points in HSE06, DD-PBE0, HISS, with the search for lower states, in our DFT code, 4 runs (157 atoms): 41 to 53 s each on one H100.", "HSE06 saddle search and single point, in our DFT code, 2 runs (157 atoms): 30 to 62 s each on one H100.", "r²SCAN relaxation and single point, in our DFT code, 2 runs (157 atoms): 229 to 245 s each on 8 vCPUs (AMD EPYC, Intel Xeon).", "HSE06 relaxation and single point, in our DFT code, 2 runs (157 atoms): 22 to 24 s each on one H100.", "the whole cell's rough r²SCAN force constants, by finite differences, in our DFT code, 5 runs (157 atoms): 168 to 196 s each on one H100.", "single points in r²SCAN, HSE06, DD-PBE0, HISS, with the search for lower states, in our DFT code, 4 runs (157 atoms): 40 to 65 s each on one H100."]}